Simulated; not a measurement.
{"formula": "La2ScTaO7", "space_group": "Imma", "property": "elastic stiffness", "method": {"name": "r²SCAN, from the stresses under strains of about 1% with the atoms relaxed, at 0 K", "program": "dft", "known_error": "In our tests of r²SCAN on semiconductors and insulators without moments, the bulk modulus was typically 6% from the measured one (167 crystals), and the shear modulus 4%, mostly too high (57)."}, "notes": ["The constants are the independent ones, in Voigt's notation, with x along a and y in the plane of a and b.", "The first three moduli are a polycrystal's, as Hill's means of Reuss's and Voigt's bounds, and they give the sound speeds and the Debye temperature. The hydrostatic bulk modulus is a single crystal's, in the limit of zero pressure. The minimum conductivity is Cahill's estimate of what vibrations alone would carry in the same solid fully disordered, at high temperature, and isn't the crystal's.", "An elastically stable crystal can still have unstable vibrations.", "The values leave out spin–orbit coupling.", "The remaining notes are on the crystal's structure and ground state.", "In a wide-gap oxide of Ti, V, Nb, Ta, Mo or W, the gap in r²SCAN is typically 0 to 15% below the measured edge of absorption, by our tests."], "structure": {"cell": {"a": 7.511, "b": 7.59, "c": 10.667}, "sites": [["La", "4a", 0, 0, 0], ["La", "4c", 0.25, 0.25, 0.25], ["Sc", "4d", 0.25, 0.25, 0.75], ["Ta", "4b", 0, 0, 0.5], ["O", "4e", 0, 0.25, 0.1281], ["O", "4e", 0, 0.25, 0.4371], ["O", "4e", 0, 0.25, 0.8415], ["O", "16j", 0.1931, 0.0375, 0.624]], "relaxed_in": "r²SCAN", "starting_structure": "a guess, made by putting other elements into another crystal's structure, and relaxing or resizing it with learned potentials"}, "values": {"bulk_modulus_GPa": 171, "shear_modulus_GPa": 89.8, "young_modulus_GPa": 229, "poisson_ratio": 0.28, "elastically_stable": true, "elastic_constants_GPa": {"C11": 273, "C12": 106, "C13": 112, "C22": 323, "C23": 117, "C33": 278, "C44": 96.6, "C55": 90.6, "C66": 83.7}, "density_g_per_cm3": 6.73, "hydrostatic_bulk_modulus_GPa": 170, "bulk_modulus_bounds_GPa": [170, 171], "shear_modulus_bounds_GPa": [89.5, 90.1], "universal_anisotropy_index": 0.04, "bulk_over_shear_modulus": 1.9, "young_moduli_along_x_y_z_GPa": [215, 258, 213], "linear_compressibilities_along_x_y_z_per_TPa": [2.2, 1.65, 2.02], "longitudinal_sound_speed_km_per_s": 6.57, "transverse_sound_speed_km_per_s": 3.65, "mean_sound_speed_km_per_s": 4.07, "debye_temperature_K": 505, "minimum_lattice_thermal_conductivity_W_per_m_K": 1.3}, "ground_state": {"method": "r²SCAN", "program": "dft", "energy_above_hull_meV_per_atom": 0, "magnetic_order": "none"}, "run_times": {"this_property": ["r²SCAN relaxation in a fixed cell for the elastic constants, 7 runs (22 atoms, 72 k-points): from 11 s (3 steps) to 20 s (4 steps) on 16 vCPUs (AMD EPYC), summing to 1.9 min."]}}